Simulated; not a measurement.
{"material": "I4₁/amd Mo₂N(001) on Cmcm SnSe(010)", "family": "metals on semiconductors and insulators", "design": {"substrate": "SnSe Cmcm", "film": "Mo2N", "fit": 1}, "method": "One abrupt interface between two stoichiometric slabs in vacuum, at 0 K, with the film strained to the substrate. Indices are on the axes of each space group's standard setting. Each crystal was relaxed beforehand in r²SCAN+rVV10 in VASP. The learned potential PET-MAD ranked its faces and endings, and with D3 chose the arrangement, and but for magnetic metals and some other magnets set the film's thinning and inner displacements and each slab's far face, which DFT holds as they are. r²SCAN+rVV10 in our DFT code (PAW, 480 eV, dipole correction) relaxed up to 6 Å on each side of the interface, and the same atoms of each slab alone, for up to three pairs of endings. The values are those of the pair with the highest work of separation less the cost of its two cuts, which is the potential's less what the bare slabs gain in DFT. Band edges are those of the unstrained bulk crystals in HSE06, plus any spin–orbit shift from r²SCAN in VASP, lined up by the atoms' potentials in each slab's middle, and followed to the interface along any field there.", "check_against_measurements": {"summary": "The barriers were compared with published measurements on 249 pairs, whatever face was measured and with a pair's two barriers related by its measured gap, and were 0.45 eV off for electrons and 0.53 for holes (root mean square), with the largest misses on wide gaps. Their differences between two substrates under one metal beat predicting none, though for electrons only narrowly without the gaps of over 5 eV, but those between two metals on one substrate didn't: they were 0.44 eV off against 0.38, though 70% of those measured at 0.2 eV or more had the right sign. The works were compared with those of 62 pairs, mostly from liquid drops on ceramics or glass and then raised by 28% (the median by which the solid metals' calculated surface energies exceed their liquids' measured surface tensions), and were 0.76 J/m² too high on average, most of all on nitrides, SiC and diamond, and their differences were worse than predicting none (1.04 against 0.54 J/m²). The dipole is unchecked. Where two metals' barriers were calculated to differ by 0.65 eV or more, the measured difference was typically a third of that, so a ranking of metals is the calculation's, and may not hold in real contacts. The 25 electron barriers that were calculated at 0.6 eV or less, with 1.5 eV or more for holes, were 0.5 eV too low on average. About a fifth of the library was added after this comparison: most of its magnets, ordered alloys and semimetals, every crystal of over 24 atoms, and those with Pr, Nd or a noble gas. Eleven electron barriers with those metals, seven of them Cr's, were then 0.77 eV off, or 0.43 without Cr on BN, which was 2.2 eV too low. Three more were stopped unfinished.", "properties": {"electron barrier": {"bar": "missed, with an error in a change of substrate of 0.63 eV, against a bar of 0.40 and 1.31 for predicting no change", "least_change_taken_as_resolved": "0.65 eV"}, "hole barrier": {"bar": "missed, with an error in a change of substrate of 0.80 eV, against a bar of 0.40 and 1.71 for predicting no change", "least_change_taken_as_resolved": "0.8 eV"}}, "failed": {"a barrier's change between two metals on one substrate": "an error of 0.44 eV, against a bar of 0.40 and 0.38 for predicting no change", "work of separation": "an error in a change of 1.04 J/m², against a bar of 0.45 and 0.54 for predicting no change"}}, "known_limit": "Against measurements of liquid metals on crystals with a gap, this method's works of separation did worse than predicting no change. They are those of ideal, clean faces, and can be many times the measured ones, above all on diamond, SiC and nitrides. Our DFT code often warns that a k-mesh, which is shifted off Γ, lacks the crystal's symmetry. For 107 bulk crystals with that warning, the HSE06 gaps were within 0.1 eV of VASP's. Its effect on the slabs is untested.", "warnings": ["Nothing tests how far the two crystals would react in time, or whether this interface could be grown. Other faces, endings or oxygen contents can give very different values."], "caution": "Some of these results are doubtful; see the notes after them.", "substrate": {"formula": "SnSe", "space_group": "Cmcm", "lattice_lengths_A": [4.255, 11.738, 4.228], "face": "(010)", "cells_in_the_ending": 1, "outer_planes_before_relaxing": "SnSe, SnSe at 2.8 Å", "on_the_relaxed_bare_face": "each element's outermost atom lies at a depth of 0.0 Å for Sn and 0.3 Å for Se", "hse06_gap_eV": 0.49, "r2scan_rvv10_gap_without_spin_orbit_coupling_eV": 0.32, "spin_orbit_coupling_included": true, "bare_ionisation_energy_eV": 4.44, "bare_electron_affinity_eV": 3.95}, "film": {"formula": "Mo2N", "space_group": "I4_1/amd", "lattice_lengths_A": [4.255, 4.255, 7.913], "face": "(001)", "cells_in_the_ending": 1, "outer_planes_before_relaxing": "Mo₂N, Mo₂N at 2.1 Å", "on_the_relaxed_bare_face": "each element's outermost atom lies at a depth of 0.0 Å for N and 0.3 Å for Mo", "note": "The lattice lengths are the unstrained crystal's, and the bare levels the strained film's.", "bare_work_function_eV": 3.67}, "fit": "1 cell of Mo₂N(001) on 1 of SnSe(010), with [010] along [001], in 18.0 Å² and 34 atoms; the film is strained by +0.0% and −0.6% in the plane and +1.1% along its normal", "values": {"electron_barrier_eV": -0.28, "hole_barrier_eV": 0.77, "work_of_separation_J_per_m2": 1.54, "shortest_distance_across_A": 2.75, "interface_dipole_eV": -0.0}, "standard_errors": {"electron_barrier_eV": 0.28, "hole_barrier_eV": 0.28, "interface_dipole_eV": 0.28}, "definitions": {"electron_barrier_eV": "The substrate's conduction edge less the Fermi level.", "hole_barrier_eV": "The Fermi level less the substrate's valence edge.", "work_of_separation_J_per_m2": "The energy to part the interface into two relaxed slabs, with the film still strained.", "shortest_distance_across_A": "The shortest distance between an atom of the substrate and one of the film.", "interface_dipole_eV": "How far joining raises the film's levels against the substrate's, from where a common vacuum level puts them.", "standard_errors": "Rough allowances for tied endings, a field in a slab, charge in r²SCAN's bands or a semimetal's gap on the k-mesh. They aren't statistical, and leave out the method's own error."}, "search": ["the learned potential PET-MAD, with D3's dispersion, relaxed 32 placings, and has a work of separation of 1.59 J/m² for this one", "SnSe ends, before relaxing and in one cell of its face, in SnSe, SnSe at 2.8 Å", "Mo₂N ends, before relaxing and in one cell of its face, in Mo₂N, Mo₂N at 2.1 Å"], "other_endings": [], "bonding": "shortest distance across 2.75 Å (Mo–Sn, the film's atom first); contacts within 1.17 times their covalent radii and 0.7 Å of both atoms' shortest: Mo–Sn 5.6 per nm² at 2.75 Å, Mo–Se 5.6 per nm² at 2.85 Å", "structure": {"cell_A": [[4.228, 0.0, 0.0], [0.0, 4.255, 0.0], [0.0, 0.0, 48.0]], "symbols": "Sn Se Se Sn Sn Se Se Sn Sn Se Se Sn Sn Se Se Sn Mo N Mo Mo N Mo Mo N Mo Mo N Mo Mo N Mo Mo N Mo", "substrate_atoms": 16, "positions_from_the_learned_potential_A": [[0.92, 4.09, 7.23], [3.19, 2.06, 7.48], [1.07, 4.18, 9.94], [3.02, 1.94, 10.18], [1.06, 2.13, 13.17], [3.17, 0.0, 13.42], [1.06, 2.13, 15.88], [3.17, 0.0, 16.12], [1.06, 0.0, 19.04], [3.17, 2.13, 19.29], [1.06, 0.0, 21.75], [3.17, 2.13, 21.99], [1.57, 2.13, 24.79], [3.36, 0.0, 25.23], [1.22, 2.12, 27.8], [3.73, 4.25, 27.9], [3.12, 2.12, 40.47], [3.13, 4.24, 40.77], [1.01, 0.0, 40.42], [1.01, 2.12, 38.73], [3.12, 2.12, 38.47], [3.12, 4.25, 38.59], [1.0, 4.25, 36.5], [1.01, 2.12, 36.62], [3.12, 2.12, 36.38], [3.12, 4.25, 34.69], [1.01, 4.25, 34.42], [1.01, 2.13, 34.56], [3.12, 2.12, 32.46], [3.11, 4.25, 32.63], [1.01, 0.01, 32.31], [1.02, 2.12, 30.54], [3.12, 2.13, 30.36], [3.15, 0.01, 30.58]], "relaxed_positions_A": [[0.92, 4.09, 7.23], [3.19, 2.06, 7.48], [1.07, 4.18, 9.94], [3.02, 1.94, 10.18], [1.06, 2.13, 13.17], [3.17, 0.0, 13.42], [1.06, 2.13, 15.88], [3.17, 0.0, 16.12], [1.06, 0.0, 19.04], [3.17, 2.13, 19.29], [1.06, 0.0, 21.75], [3.17, 2.13, 21.99], [1.5, 2.13, 24.88], [3.33, 0.0, 25.26], [1.19, 2.13, 27.79], [3.7, 4.25, 27.92], [3.14, 2.12, 40.52], [3.15, 4.24, 40.82], [1.03, 0.0, 40.47], [1.03, 2.12, 38.78], [3.14, 2.12, 38.52], [3.14, 4.25, 38.64], [1.02, 4.25, 36.55], [1.03, 2.12, 36.67], [3.14, 2.12, 36.43], [3.14, 4.25, 34.75], [1.02, 4.25, 34.46], [1.03, 2.12, 34.57], [3.15, 2.12, 32.53], [3.14, 4.25, 32.7], [1.02, -0.0, 32.33], [1.04, 2.12, 30.64], [3.15, 2.13, 30.45], [3.15, -0.0, 30.61]], "largest_force_eV_per_A": 0.052}, "notes_on_the_results": {"warnings": ["The Fermi level has reached r²SCAN's own conduction band, whose carriers hold it back, so the barriers are less sure. The edges are read just behind the relaxed atoms.", "A negative barrier's size isn't reliable, since the edges were corrected after the charge had settled, and the k-mesh misses the band's extremum. It means that there is little or no barrier, and that the other is about the gap."]}, "run_times": ["structure search with the learned potential PET-MAD and D3 (34 atoms): 76 s on 16 vCPUs (AMD EPYC).", "r²SCAN+rVV10 potentials and edges of a bulk crystal in our DFT code (4 atoms): 6 s on 16 vCPUs (AMD EPYC).", "HSE06 band edges of a bulk crystal in our DFT code (4 atoms): 9 s on 16 vCPUs (AMD EPYC).", "r²SCAN+rVV10 relaxation of a slab in our DFT code, 3 runs (16 to 34 atoms): 37 to 124 s each on 16 vCPUs (Intel Xeon).", "r²SCAN+rVV10 single point of a slab in our DFT code, 3 runs (16 to 34 atoms): 29 to 118 s each on 16 vCPUs (Intel Xeon)."]}